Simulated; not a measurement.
{"reaction": "IrH(CO)4 + OH → Ir(CO)4 + H2O", "what": "Abstraction in the gas: OH takes H from Ir.", "about": "One reaction of two uncharged molecules in the gas. The first is a precursor for atomic layer or chemical vapour deposition, a fragment of one or the product of its earlier exchanges, and the other a co-reactant, etchant, by-product or radical that it may meet. Such reactions run where doses overlap, and are only analogues of those on a surface. The reaction was listed by rule, so the same pair may react faster in another way, and its molecules may never have been made. Each is taken as a monomer, though some, such as BH3 and many of Al's, dimerise. Formulas show which atoms are joined, and no multiple bonds.", "method": {"program": "PySCF 2.15.1, in Gaussian basis sets with density fitting. Elements beyond Kr have scalar-relativistic core potentials, and lighter ones no relativity.", "search": "The learned potential OrbMol-v2 searched each molecule's shapes, conformers and spins. It sought the path from random guesses with the bonds half made, and by drawing the free molecules together, and followed each saddle down on both sides. Isomers of one complex are taken to interconvert freely.", "structures": "The lowest few forms of each molecule and the lowest path's saddles were relaxed in ωB97X-D3(BJ), in def2-TZVP with def2-SVP on C and H. So were that path's intermediates, and the reactants' complex and the deepest one where the potential binds them by over 34 kJ/mol, in one whole spin. That functional also gave the harmonic vibrations (by finite differences), the dipoles, the Mayer bond orders and the Hirshfeld charges, whose free atoms are spherical, spin-restricted Hartree–Fock ones.", "energies": "Single points on those structures in def2-TZVPD, with no counterpoise correction. ωB97M-V is the main method, and each molecule has the spin that is lowest in it. Open shells are unrestricted, and so is a singlet saddle, pair's complex or molecule with a partly filled d shell, where ωB97X-D3(BJ) finds that lower. Those states were tested for stability only in that functional, from which the others start. The d⁰ molecules of Cr, Ru and Os were tested too, unless a doubt says otherwise, but are taken as open shells only where all four functionals prefer that by 8 kJ/mol or more, since exact exchange favours it. Other singlet molecules are restricted and untested. r²SCAN has no exact exchange, and usually puts barriers too low. Spin–orbit coupling is left out, but for the levels of free O, OH and halogen atoms, which are from separate first-order PBE0 runs in our DFT code.", "CCSD(T)": "On restricted Hartree–Fock orbitals with a frozen core, in def2-TZVPP, plus MP2's change on going to def2-QZVPP. It isn't extrapolated to a complete basis. Transition metals' outer s and p shells, and the d shells of Ga to Br and In to I, are correlated in these valence bases with no counterpoise correction, which overbinds their saddles and complexes (by up to 26 kJ/mol, or 39%, in a few tests in MP2).", "thermal_terms": "Ideal gases at 1 bar, of rigid rotors with unscaled harmonic vibrations, each in one conformer. The entropy of modes under about 100 cm⁻¹ is damped by Grimme's formula. All the methods share these terms.", "rates": "Transition-state theory from the free reactants over each saddle, with Eckart's tunnelling. That is in series with their meeting, as hard spheres 5 Å across, and with the products' parting, by detailed balance with such a meeting (or for a single product, with its falling apart at kT/h). They're forward rates, in the limit of high pressure, with any complex in a steady state. An error of 10 kJ/mol changes one eightfold at 300 °C. The shared entropies' error can be tenfold too, and isn't in the spread."}, "known_errors": ["Against measurements on small molecules, ωB97M-V missed three of our five marks. Its reaction enthalpies are off by 7 kJ/mol on average (8%) in 27 cases with no transition metal, which passed, and by 20 (24%) in 14 with one, which missed. Its 16 rates of abstraction are off threefold on average, which passed. Its 12 other rates are off twentyfold, and their changes between like cases by 106%, which missed. The worst are its only two of transition metals: Ti(NMe2)4 with NH3 is ten million times too slow, for no known reason, and Fe(CO)4 with H2, which changes spin, 20,000 times too fast. Its 20 activation energies are off by 7 kJ/mol (42%), which missed. In that order CCSD(T), which lacks that Ti case, is off by 6%, 16%, elevenfold, eightfold and 21%. Four more cases have no calculated rate. Nearly all the rates are of silanes and germanes, and none is of Mo, W, Ru, Rh or Ir, nor of an exchange between centres, a silylation, an addition to an oxo or a transfer of O.", "In 47 random cases with a rate, most of them small, a separate search from other random starts gave one over ten times higher in 1 (2%), by 300,000 times, and over ten times lower in 2.", "DFT refines only the potential's lowest saddle for a stage, unless that fails. "], "molecules": {"IrH(CO)4": {"spin": "singlet", "reacting_bonds": ["Ir–H 1.62 Å, order 0.76"], "charges_e": ["Ir -0.02"], "dipole_D": 0.79, "symmetry_number": 3}, "OH": {"spin": "doublet", "dipole_D": 1.75, "symmetry_number": 1}, "Ir(CO)4": {"spin": "doublet", "charges_e": ["Ir -0.04"], "dipole_D": 0.0, "symmetry_number": 4}, "H2O": {"spin": "singlet", "reacting_bonds": ["O–H 0.96 Å, order 1.00"], "dipole_D": 2.05, "symmetry_number": 2}}, "reaction_enthalpy_at_298_K_kJ_mol": {"ωB97M-V": -177.0, "PW6B95-D3(BJ)": -192.8, "PBE0-D3(BJ)": -186.8, "r²SCAN-D4": -185.3, "CCSD(T)": -182.9, "range": "15.8 kJ/mol, 9% of their mean size", "signs": "agree"}, "of_which_zero_point_kJ_mol": 10.8, "reaction_entropy_at_298_K_J_mol_K": 4.5, "ωB97M-V_reaction_free_energy_at_1_bar_kJ_mol": {"100 °C": -178.6, "200 °C": -178.9, "300 °C": -179.0, "400 °C": -179.1}, "paths": [{"whole_spin": "doublet", "tries": 312, "path": "The lowest found. A lower one may exist.", "stages": [{"saddle_between": "the reactants' complex and the products' complex, by descents in DFT", "imaginary_mode_cm-1": "45i", "enthalpy_over_the_free_reactants_at_298_K_kJ_mol": {"ωB97M-V": -7.8, "PW6B95-D3(BJ)": -9.9, "PBE0-D3(BJ)": -10.4, "r²SCAN-D4": -15.2, "range": "7.4 kJ/mol, 68% of their mean size", "signs": "agree"}, "of_which_zero_point_kJ_mol": 2.8, "entropy_at_298_K_J_mol_K": -111.9, "parting": ["Ir–H 1.63 Å, order 0.69"], "forming": ["O–H 1.96 Å, order 0.05"], "charge_on_the_first_reactants_atoms_e": 0.04, "spin_on_them": 0.1, "structure_Å": "Ir 0.00 0.00 0.00; C -1.67 -0.95 0.30; O -2.67 -1.49 0.46; C 0.64 0.02 -1.84; O 0.98 0.07 -2.93; C 1.17 -1.44 0.67; O 1.85 -2.26 1.06; C 0.68 1.38 1.18; O 1.06 2.23 1.84; H -0.97 1.19 -0.54; O -2.58 2.02 0.23; H -2.32 1.90 1.17"}], "lowest_complexes_found": [{"what": "the reactants' complex", "enthalpy_over_the_free_reactants_at_298_K_kJ_mol": {"ωB97M-V": -40.7, "PW6B95-D3(BJ)": -45.6, "PBE0-D3(BJ)": -39.8, "r²SCAN-D4": -53.5, "range": "13.7 kJ/mol, 31% of their mean size", "signs": "agree"}, "entropy_at_298_K_J_mol_K": -109.2, "parting": ["Ir–H 1.61 Å, order 0.78"], "forming": ["O–H 3.08 Å, order 0.00"], "other_bonds_between_the_two": ["Ir–O 2.43 Å, order 0.37", "C–O 2.33 Å, order 0.14"], "charge_on_the_first_reactants_atoms_e": 0.29, "spin_on_them": 0.55}]}], "rates": {"°C": [100, 200, 300, 400], "log10_rate_constant_cm3_per_molecule_and_s": {"ωB97M-V": [-11.2, -11.4, -11.4, -11.4], "PW6B95-D3(BJ)": [-10.9, -11.1, -11.2, -11.3], "PBE0-D3(BJ)": [-10.9, -11.1, -11.2, -11.2], "r²SCAN-D4": [-10.3, -10.6, -10.7, -10.9], "range": [0.9, 0.8, 0.7, 0.5]}, "ωB97M-V_log10_chance_per_collision": [-2.0, -2.2, -2.2, -2.3], "ωB97M-V_limited_at_300_°C_by": "a saddle", "ωB97M-V_tunnelling_factor_at_the_highest_saddle": [1.0, 1.0, 1.0, 1.0]}, "doubts": ["An open 5d shell has strong spin–orbit coupling, which is left out, and can move these energies by tens of kJ/mol.", "Some of these results are doubtful; see the notes after them."], "notes_on_the_results": {"doubts": ["Its highest saddle lies below the free reactants in electronic energy, where transition-state theory overstates the rate. No barrier was sought on the way into the complex before it."]}, "run_times": ["search over shapes, conformers and spins, with the learned potential OrbMol-v2, 4 runs (2 to 10 atoms): 9 to 35 s each on 4 vCPUs (AMD EPYC, Intel Xeon).", "ωB97X-D3(BJ) relaxations and vibrations, and single points in four functionals, in PySCF, 2 runs (9 to 10 atoms): 663 to 1,045 s each on 8 vCPUs (AMD EPYC).", "ωB97X-D3(BJ) relaxations and vibrations, and single points in four functionals, in PySCF, 2 runs (2 to 3 atoms): 7 to 18 s each on 4 vCPUs (AMD EPYC).", "search for a reaction's path, with the learned potential OrbMol-v2, 2 runs (12 atoms): 228 to 469 s each on 16 vCPUs (AMD EPYC, Intel Xeon).", "ωB97X-D3(BJ) saddle search and vibrations, and single points in four functionals, in PySCF (12 atoms): 5,520 s on 8 vCPUs (AMD EPYC).", "ωB97X-D3(BJ) relaxation of a complex, its vibrations, and single points in four functionals, in PySCF (12 atoms): 1,613 s on 8 vCPUs (AMD EPYC).", "CCSD(T) in a triple-zeta basis, and MP2 in that and a quadruple-zeta one, in PySCF (10 atoms): 3,558 s on 16 vCPUs (AMD EPYC).", "CCSD(T) in a triple-zeta basis, and MP2 in that and a quadruple-zeta one, in PySCF, 2 runs (2 to 3 atoms): 5 s each on 4 vCPUs (AMD EPYC).", "CCSD(T) in a triple-zeta basis, and MP2 in that and a quadruple-zeta one, in PySCF (9 atoms): 9,519 s on 32 vCPUs (AMD EPYC)."]}